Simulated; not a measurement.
{"series": "Adsorption of the fluorocarbons on hydroxylated anatase TiO₂(001), with 4.7 terminal OH per nm²", "what_changes": "the carbon frame", "about": "These values are gathered from the members' own records, and the series may have further members that aren't given here. A pair of members is compared in the methods that have both. The methods disagree on it if two put it in opposite orders, each by more than any stated margin, and it's otherwise too close to tell if one is within that margin. Signs are counted likewise. A percentage is null where the mean size is within the margin. Agreement between methods doesn't show that they're right.", "quantities": [{"quantity": "adsorption energy, in eV", "methods_and_checks": ["Plane-wave PAW DFT, with one adsorbate in a periodic slab's cell. A learned potential proposed the poses, r²SCAN+rVV10 relaxed the best, and the other functionals took its lowest structure, which they relaxed again on metals and left as it was elsewhere, so another form may be lower in them. Each value is for the lowest structure found in which the adsorbate stays whole, counted from the clean slab and the free adsorbate, and is negative for binding. A member that reacted in every start, or in effect in its lowest structure, is missing. Reactions weren't searched for and no barrier was calculated, so a member with no remark on a lower product may be only metastable too. Members can also differ in their cell, as each one's coverage shows, and unlike surfaces in their slab's thickness and in how fully they're ended."], "members": [{"member": "CF4", "note": "0.8 per nm²; no bond to the surface; its class is unchecked against measurements", "r²SCAN+rVV10": -0.28, "rev-vdW-DF2": -0.18, "RPBE-D3": -0.17, "HSE06-D3": -0.21, "ωB97M-V": -0.26}, {"member": "C4F6", "note": "0.8 per nm²; hydrogen-bonded; its class is unchecked against measurements", "r²SCAN+rVV10": -0.58, "rev-vdW-DF2": -0.43, "RPBE-D3": -0.44, "HSE06-D3": -0.54, "ωB97M-V": -0.58}, {"member": "C4F8", "note": "0.8 per nm²; no bond to the surface; its class is unchecked against measurements", "r²SCAN+rVV10": -0.48, "rev-vdW-DF2": -0.31, "RPBE-D3": -0.28, "HSE06-D3": -0.38, "ωB97M-V": -0.48}], "agreement": {"margin": 0.05, "all methods": {"on_each_member's_sign": {"agree": 3, "disagree": 0}, "on_each_pair's_order": {"agree": 3, "disagree": 0}}, "rev-vdW-DF2 against r²SCAN+rVV10": {"on_each_member's_sign": {"agree": 3, "disagree": 0}, "on_each_pair's_order": {"agree": 3, "disagree": 0}, "mean_difference": 0.14, "mean_absolute_difference_as_percent_of_the_mean_size": 31.3, "mean_absolute_difference_in_changes_between_members_as_percent_of_their_mean_size": 23.3}, "RPBE-D3 against r²SCAN+rVV10": {"on_each_member's_sign": {"agree": 3, "disagree": 0}, "on_each_pair's_order": {"agree": 3, "disagree": 0}, "mean_difference": 0.15, "mean_absolute_difference_as_percent_of_the_mean_size": 33.6, "mean_absolute_difference_in_changes_between_members_as_percent_of_their_mean_size": 30.0}, "HSE06-D3 against r²SCAN+rVV10": {"on_each_member's_sign": {"agree": 3, "disagree": 0}, "on_each_pair's_order": {"agree": 3, "disagree": 0}, "mean_difference": 0.07, "mean_absolute_difference_as_percent_of_the_mean_size": 15.7, "mean_absolute_difference_in_changes_between_members_as_percent_of_their_mean_size": 20.0}, "ωB97M-V against r²SCAN+rVV10": {"on_each_member's_sign": {"agree": 3, "disagree": 0}, "on_each_pair's_order": {"agree": 3, "disagree": 0}, "mean_difference": 0.00667, "mean_absolute_difference_as_percent_of_the_mean_size": 1.5, "mean_absolute_difference_in_changes_between_members_as_percent_of_their_mean_size": 6.7}}}]}